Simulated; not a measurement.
{"subject": "Diffusion of Si's own atoms, at charge 0, along the Σ7 (321)[-111] symmetric tilt boundary of Si (diamond)", "series": ["Diffusion of the host's own atoms along grain boundaries of Si (diamond), in which the boundary changes"], "method": "Plane-wave PAW r²SCAN, at a cutoff of 300 eV, with no spin–orbit coupling, zero-point energy, tunnelling or entropy. The periodic cell has 252 sites and one defect, 12.2 Å from its images. Its size is fixed, as are the atoms at its second boundary, 15.3 Å away. The perfect crystal's cell has 216 sites, and meshes that are about as dense. A learned potential proposed the defect's forms and the hops between them, some of several atoms at once, within about 4.5 Å of the boundary. An optimiser of ours then relaxed on r²SCAN's forces the forms that might be lowest, and the forms and saddles of the lowest routes, aiming at 0.03 eV/Å, on 3 k-points and with a Gaussian smearing of 0.01 eV. Those runs had no spin. For some lesser hop it found only a path that stays under the route's top, and no saddle. Hops in which atoms pass from site to site in a ring round the cell were left out. Each relaxed hop was traced from end to end, in steps that move no atom by more than about 0.7 Å, so a short one may have no points but its ends and its top. No frequencies were calculated. Each energy is a single point on 3 k-points, with a search for lower electronic states, extrapolated from a smearing of 0.01 eV. In the hybrids that search is the program's lighter one. The other methods are such single points on r²SCAN's deciding structures, on 3 k-points, scaled to their own volume of Si: HSE06 (300 eV, lengths × 0.999), DD-PBE0 (300 eV, lengths × 1.0024) and PBEsol (300 eV, lengths × 0.9978). Lengths, charges and moments are r²SCAN's. DD-PBE0 is a dielectric-dependent hybrid, whose share of exact exchange, 0.085, is one over r²SCAN's electronic permittivity of the host. Levels are means over the k-points, counted from the perfect crystal's valence edge. One with little share near the defect is the host's. A route is a chain of hops that carries the defect on without end, at least partly along the named direction, and its migration barrier is its highest point over that defect's lowest form. An activation energy adds the cost of forming that defect, with the host's atoms taken from or given to the perfect crystal.", "known_errors": "In random cases with a gap, a second search, twice as hard and on another potential, changed the easiest direction's value by 0.14 eV on average (10% of the mean value), and by over 0.1 eV in 2 of 12, and the other direction's by 0.05 eV on average (3% of the mean value), and by over 0.1 eV in 1 of 10. In tests, mostly of metals' grain boundaries, a new search in a cell of about twice the area changed the easiest direction's value by 0.15 eV on average (8% of the mean value), and by over 0.1 eV in 7 of 12, and the other direction's by 0.13 eV on average (6% of the mean value), and by over 0.1 eV in 3 of 11. One ordered boundary or interface at 0 K isn't a real one, which is more disordered and has many routes.", "lab_check": "Too few measurements could be compared to pass or fail our migration barriers in semiconductors. The mean error of r²SCAN was 1.39 eV for 5 activation energies of guests in polycrystalline Si, two of them of one guest (51% of their size, with 4 of ours too low). A dopant's measured one includes the cost of forming the defect that carries it, which a migration barrier doesn't. Counted instead from the dopant on its site, as we did only afterwards, As's two values are 30 and 33% too low.", "clean_boundary": {"method": "r²SCAN", "crystal": "diamond", "sigma": 7, "disorientation_deg": 38.21, "energy_J_m2": 0.729, "excess_volume_A": 0.06, "work_of_separation_J_m2": 2.62, "roomiest_hole_radius_A": 2.76, "roomiest_hole_radius_in_the_bulk_A": 2.36, "repeat_in_coincidence_cells": 1, "found_by": "A search of 673 trials on interatomic potentials, ranked by the learned PET-MAD, varied the grains' slide, the boundary's number of atoms and its repeat, at the crystal's composition. r²SCAN relaxed the lowest candidates, and this is the lowest of those that ended soundly, or the simplest that ties with it."}, "gap_of_the_perfect_crystal_eV": {"r²SCAN": 0.77, "HSE06": 1.13, "DD-PBE0": 0.99, "PBEsol": 0.47}, "doubts": ["Some of these results are doubtful; see the notes after them."], "in_the_perfect_crystal": [{"defect": "the Si vacancy", "searched": {"PET-MAD": {"starts": 5, "forms": 2, "paths": 6}, "r²SCAN": {"forms": 2, "paths": 1, "further_tops_looked_at": 1}}, "forms": [{"form": "A", "emptiest_Si_site_before_it_was_emptied": {"neighbours_A": {"Si": [2.36, 2.36, 2.36, 2.36]}, "next_atom_beyond_those_A": 3.85, "Voronoi_volume_A3": 20.2}, "nearest_atom_to_that_site_now_A": 2.09, "levels": {"r²SCAN": {"highest_filled": {"eV": -0.06, "share_near_the_defect": 0.19}, "lowest_empty": {"eV": 0.59, "share_near_the_defect": 0.39}}, "HSE06": {"highest_filled": {"eV": -0.03, "share_near_the_defect": 0.21}, "lowest_empty": {"eV": 0.92, "share_near_the_defect": 0.4}}}, "over_the_lowest_form_eV": {"r²SCAN": 0.0}}, {"form": "B", "emptiest_Si_site_before_it_was_emptied": {"neighbours_A": {"Si": [2.36, 2.36, 2.36, 2.36]}, "next_atom_beyond_those_A": 3.85, "Voronoi_volume_A3": 20.2}, "nearest_atom_to_that_site_now_A": 1.28, "host_atoms_well_off_their_sites": 1, "levels": {"r²SCAN": {"highest_filled": {"eV": 0.04, "share_near_the_defect": 0.17}, "lowest_empty": {"eV": 0.28, "share_near_the_defect": 0.28}, "cell_moment_muB": 2.0}}, "over_the_lowest_form_eV": {"r²SCAN": 0.29}}], "formation_energy_eV": {"r²SCAN": 4.06, "HSE06": 4.25, "DD-PBE0": 3.92, "PBEsol": 3.53}, "main_hops": [{"hop": 1, "between_forms": ["A", "B"], "atoms_that_move_A": [["Si", 1.05]], "Si_at_the_top": {"neighbours_A": {"Si": [2.65, 2.65, 2.66, 2.77, 2.77, 2.79]}, "next_atom_beyond_those_A": 3.99, "Voronoi_volume_A3": 20.3, "Bader_charge_e": 0.09, "moment_muB": 0.07}, "levels": {"r²SCAN": {"highest_filled": {"eV": 0.04, "share_near_the_defect": 0.28}, "lowest_empty": {"eV": 0.28, "share_near_the_defect": 0.44}, "cell_moment_muB": 2.0}, "HSE06": {"highest_filled": {"eV": 0.07, "share_near_the_defect": 0.3}, "lowest_empty": {"eV": 0.54, "share_near_the_defect": 0.48}, "cell_moment_muB": 2.0}}, "top": "Its higher end, as no barrier was found between the two.", "top_over_its_two_ends_eV": {"r²SCAN": [0.29, 0.0]}, "top_over_the_lowest_form_eV": {"r²SCAN": 0.29}}], "lowest_route_in_any_direction": {"hops_in_a_repeat": 4, "repeat_A": 3.85, "highest_hop": 1, "migration_barrier_eV": {"r²SCAN": 0.29, "HSE06": 0.38, "DD-PBE0": 0.33, "PBEsol": 0.17}}}, {"defect": "the Si interstitial", "searched": {"PET-MAD": {"starts": 64, "forms": 2, "paths": 94}, "r²SCAN": {"forms": 2, "paths": 22, "further_tops_looked_at": 22}}, "forms": [{"form": "A", "Si_atom_farthest_off_a_site": {"neighbours_A": {"Si": [2.37, 2.37, 2.37, 2.37, 2.38, 2.38]}, "next_atom_beyond_those_A": 3.45, "Voronoi_volume_A3": 16.1, "from_the_nearest_Si_site_A": 2.25, "Bader_charge_e": -0.2}, "host_atoms_well_off_their_sites": 1, "levels": {"r²SCAN": {"highest_filled": {"eV": 0.15, "share_near_the_defect": 0.43}, "lowest_empty": {"eV": 0.96, "share_near_the_defect": 0.06}}, "HSE06": {"highest_filled": {"eV": 0.28, "share_near_the_defect": 0.45}, "lowest_empty": {"eV": 1.33, "share_near_the_defect": 0.05}}}, "over_the_lowest_form_eV": {"r²SCAN": 0.0}}, {"form": "B", "Si_atom_farthest_off_a_site": {"neighbours_A": {"Si": [2.32, 2.39, 2.48, 2.48, 2.88, 2.89, 2.89]}, "next_atom_beyond_those_A": 3.36, "Voronoi_volume_A3": 18.3, "from_the_nearest_Si_site_A": 1.39, "Bader_charge_e": -0.12}, "host_atoms_well_off_their_sites": 2, "levels": {"r²SCAN": {"highest_filled": {"eV": -0.02, "share_near_the_defect": 0.33}, "lowest_empty": {"eV": 0.75, "share_near_the_defect": 0.32}}, "HSE06": {"highest_filled": {"eV": 0.05, "share_near_the_defect": 0.39}, "lowest_empty": {"eV": 1.13, "share_near_the_defect": 0.31}}}, "over_the_lowest_form_eV": {"r²SCAN": 0.06}}], "formation_energy_eV": {"r²SCAN": 4.13, "HSE06": 4.18, "DD-PBE0": 3.82, "PBEsol": 3.26}, "main_hops": [{"hop": 1, "between_forms": ["A", "A"], "atoms_that_move_A": [["Si", 2.23], ["Si", 2.23]], "Si_at_the_top": {"neighbours_A": {"Si": [2.24, 2.31, 2.47, 2.55, 2.58, 2.82]}, "next_atom_beyond_those_A": 2.99, "Voronoi_volume_A3": 16.8}, "levels": {"r²SCAN": {"highest_filled": {"share_near_the_defect": 0.57}, "lowest_empty": {"eV": 0.82, "share_near_the_defect": 0.36}}, "HSE06": {"highest_filled": {"eV": 0.42, "share_near_the_defect": 0.59}, "lowest_empty": {"eV": 1.19, "share_near_the_defect": 0.34}}}, "top_over_its_two_ends_eV": {"r²SCAN": [0.28, 0.28]}, "top_over_the_lowest_form_eV": {"r²SCAN": 0.28}}], "lowest_route_in_any_direction": {"hops_in_a_repeat": 1, "repeat_A": 3.85, "highest_hop": 1, "migration_barrier_eV": {"r²SCAN": 0.28, "HSE06": 0.32, "DD-PBE0": 0.3}}}], "at_the_boundary": [{"defect": "the Si vacancy", "searched": {"PET-MAD": {"starts": 58, "forms": 21, "paths": 53}, "r²SCAN": {"forms": 8, "paths": 4, "further_tops_looked_at": 3}}, "forms": [{"form": "A", "emptiest_Si_site_before_it_was_emptied": {"height_A": 1.15, "neighbours_A": {"Si": [2.3, 2.32, 2.32, 2.4]}, "next_atom_beyond_those_A": 3.24, "Voronoi_volume_A3": 19.6}, "nearest_atom_to_that_site_now_A": 1.83, "levels": {"r²SCAN": {"highest_filled": {"eV": -0.24, "share_near_the_defect": 0.03}, "lowest_empty": {"eV": 1.01, "share_near_the_defect": 0.15}}, "HSE06": {"highest_filled": {"eV": -0.23, "share_near_the_defect": 0.03}, "lowest_empty": {"eV": 1.38, "share_near_the_defect": 0.14}}}, "over_the_lowest_form_eV": {"r²SCAN": 0.0}}, {"form": "B", "emptiest_Si_site_before_it_was_emptied": {"height_A": 1.09, "neighbours_A": {"Si": [2.3, 2.3, 2.32, 2.33]}, "next_atom_beyond_those_A": 3.22, "Voronoi_volume_A3": 19.7}, "nearest_atom_to_that_site_now_A": 1.88, "levels": {"r²SCAN": {"highest_filled": {"eV": -0.22, "share_near_the_defect": 0.06}, "lowest_empty": {"eV": 0.97, "share_near_the_defect": 0.21}}}, "over_the_lowest_form_eV": {"r²SCAN": 0.27}}, {"form": "C", "emptiest_Si_site_before_it_was_emptied": {"height_A": 0.96, "neighbours_A": {"Si": [2.3, 2.31, 2.32, 2.33]}, "next_atom_beyond_those_A": 3.24, "Voronoi_volume_A3": 20.0}, "nearest_atom_to_that_site_now_A": 1.91, "levels": {"r²SCAN": {"highest_filled": {"eV": -0.25, "share_near_the_defect": 0.04}, "lowest_empty": {"eV": 0.81, "share_near_the_defect": 0.26}}}, "over_the_lowest_form_eV": {"r²SCAN": 0.78}}, {"form": "D", "emptiest_Si_site_before_it_was_emptied": {"height_A": 0.87, "neighbours_A": {"Si": [2.31, 2.32, 2.4, 2.41]}, "next_atom_beyond_those_A": 3.22, "Voronoi_volume_A3": 20.5}, "nearest_atom_to_that_site_now_A": 1.84, "levels": {"r²SCAN": {"highest_filled": {"eV": -0.24, "share_near_the_defect": 0.03}, "lowest_empty": {"eV": 0.73, "share_near_the_defect": 0.31}}}, "over_the_lowest_form_eV": {"r²SCAN": 0.82}}, {"form": "E", "emptiest_Si_site_before_it_was_emptied": {"height_A": 1.69, "neighbours_A": {"Si": [2.3, 2.32, 2.33, 2.38]}, "next_atom_beyond_those_A": 3.33, "Voronoi_volume_A3": 19.0}, "nearest_atom_to_that_site_now_A": 1.87, "levels": {"r²SCAN": {"highest_filled": {"eV": -0.22, "share_near_the_defect": 0.06}, "lowest_empty": {"eV": 0.7, "share_near_the_defect": 0.34}}}, "over_the_lowest_form_eV": {"r²SCAN": 1.41}}, {"form": "F", "emptiest_Si_site_before_it_was_emptied": {"height_A": 2.25, "neighbours_A": {"Si": [2.32, 2.36, 2.36, 2.39]}, "next_atom_beyond_those_A": 3.65, "Voronoi_volume_A3": 20.2}, "nearest_atom_to_that_site_now_A": 2.0, "levels": {"r²SCAN": {"highest_filled": {"eV": -0.23, "share_near_the_defect": 0.07}, "lowest_empty": {"eV": 0.46, "share_near_the_defect": 0.39}}}, "over_the_lowest_form_eV": {"r²SCAN": 1.61}}, {"form": "G", "emptiest_Si_site_before_it_was_emptied": {"height_A": 0.16, "neighbours_A": {"Si": [2.32, 2.32, 2.33, 2.34]}, "next_atom_beyond_those_A": 3.42, "Voronoi_volume_A3": 19.7}, "nearest_atom_to_that_site_now_A": 1.98, "levels": {"r²SCAN": {"highest_filled": {"eV": -0.22, "share_near_the_defect": 0.08}, "lowest_empty": {"eV": 0.7, "share_near_the_defect": 0.31}}}, "over_the_lowest_form_eV": {"r²SCAN": 2.02}}, {"form": "H", "emptiest_Si_site_before_it_was_emptied": {"height_A": 1.27, "neighbours_A": {"Si": [2.32, 2.38, 2.39, 2.54]}, "next_atom_beyond_those_A": 3.74, "Voronoi_volume_A3": 21.8}, "nearest_atom_to_that_site_now_A": 1.79, "levels": {"r²SCAN": {"highest_filled": {"eV": -0.07, "share_near_the_defect": 0.33}, "lowest_empty": {"eV": 0.25, "share_near_the_defect": 0.37}}}, "over_the_lowest_form_eV": {"r²SCAN": 2.09}}], "formation_energy_eV": {"r²SCAN": 0.96, "HSE06": 0.95, "DD-PBE0": 0.9, "PBEsol": 0.79}, "main_hops": [{"hop": 1, "between_forms": ["B", "E"], "atoms_that_move_A": [["Si", 1.78]], "Si_at_the_top": {"height_A": 1.48, "neighbours_A": {"Si": [2.37, 2.47, 2.5, 2.76, 2.8]}, "next_atom_beyond_those_A": 3.15, "Voronoi_volume_A3": 19.3}, "levels": {"r²SCAN": {"highest_filled": {"eV": -0.02, "share_near_the_defect": 0.39}, "lowest_empty": {"eV": 0.46, "share_near_the_defect": 0.47}}}, "top_over_its_two_ends_eV": {"r²SCAN": [1.44]}, "top_over_the_lowest_form_eV": {"r²SCAN": 1.71}}, {"hop": 2, "between_forms": ["C", "B"], "atoms_that_move_A": [["Si", 1.68]], "Si_at_the_top": {"height_A": 1.27, "neighbours_A": {"Si": [2.38, 2.4, 2.5, 2.59, 2.87, 2.95]}, "next_atom_beyond_those_A": 3.47, "Voronoi_volume_A3": 18.5}, "levels": {"r²SCAN": {"highest_filled": {"eV": 0.08, "share_near_the_defect": 0.41}, "lowest_empty": {"eV": 0.53, "share_near_the_defect": 0.43}}}, "top_over_its_two_ends_eV": {"r²SCAN": [1.02, 1.52]}, "top_over_the_lowest_form_eV": {"r²SCAN": 1.79}}, {"hop": 3, "between_forms": ["E", "G"], "atoms_that_move_A": [["Si", 1.68]], "Si_at_the_top": {"height_A": 1.26, "neighbours_A": {"Si": [2.41, 2.42, 2.57, 2.63, 2.68]}, "next_atom_beyond_those_A": 3.4, "Voronoi_volume_A3": 18.9, "moment_muB": 0.06}, "levels": {"r²SCAN": {"highest_filled": {"eV": -0.03, "share_near_the_defect": 0.37}, "lowest_empty": {"eV": 0.25, "share_near_the_defect": 0.44}, "cell_moment_muB": 2.0}}, "top_over_its_two_ends_eV": {"r²SCAN": [0.85, 0.23]}, "top_over_the_lowest_form_eV": {"r²SCAN": 2.25}}, {"hop": 4, "between_forms": ["C", "G"], "atoms_that_move_A": [["Si", 1.85]], "Si_at_the_top": {"height_A": 0.75, "neighbours_A": {"Si": [2.48, 2.48, 2.54, 2.69, 2.83, 3.12]}, "next_atom_beyond_those_A": 3.54, "Voronoi_volume_A3": 19.9}, "levels": {"r²SCAN": {"highest_filled": {"eV": -0.09}, "lowest_empty": {"eV": 0.37, "share_near_the_defect": 0.45}}, "HSE06": {"highest_filled": {"eV": -0.03, "share_near_the_defect": 0.36}, "lowest_empty": {"eV": 0.66, "share_near_the_defect": 0.47}}}, "top_over_its_two_ends_eV": {"r²SCAN": [1.69, 0.45]}, "top_over_the_lowest_form_eV": {"r²SCAN": 2.47}}], "lowest_route_along_[-111]": {"hops_in_a_repeat": 4, "repeat_A": {"[-111]": 3.14, "[1-45]": 5.88}, "highest_hop": 4, "migration_barrier_eV": {"r²SCAN": 2.47, "HSE06": 2.64, "DD-PBE0": 2.37, "PBEsol": 2.04}}, "lowest_route_along_[1-45]": {"hops_in_a_repeat": 4, "repeat_A": {"[-111]": 3.14, "[1-45]": 5.88}, "highest_hop": 4, "migration_barrier_eV": {"r²SCAN": 2.47, "HSE06": 2.64, "DD-PBE0": 2.37, "PBEsol": 2.04}}}, {"defect": "the Si interstitial", "searched": {"PET-MAD": {"starts": 284, "forms": 61, "paths": 409}, "r²SCAN": {"forms": 13, "paths": 12, "further_tops_looked_at": 38}}, "forms": [{"form": "A", "Si_atom_farthest_off_a_site": {"height_A": 0.05, "neighbours_A": {"Si": [2.29, 2.29]}, "next_atom_beyond_those_A": 2.64, "Voronoi_volume_A3": 22.9, "from_the_nearest_Si_site_A": 1.86}, "host_atoms_well_off_their_sites": 1, "levels": {"r²SCAN": {"highest_filled": {"eV": 0.02, "share_near_the_defect": 0.29}, "lowest_empty": {"eV": 0.51, "share_near_the_defect": 0.43}}, "HSE06": {"highest_filled": {"eV": 0.08, "share_near_the_defect": 0.3}, "lowest_empty": {"eV": 0.88, "share_near_the_defect": 0.44}}}, "over_the_lowest_form_eV": {"r²SCAN": 0.0}}, {"form": "B", "Si_atom_farthest_off_a_site": {"height_A": 0.29, "neighbours_A": {"Si": [2.28, 2.3]}, "next_atom_beyond_those_A": 2.85, "Voronoi_volume_A3": 22.1, "from_the_nearest_Si_site_A": 1.81}, "host_atoms_well_off_their_sites": 1, "levels": {"r²SCAN": {"highest_filled": {"eV": -0.09, "share_near_the_defect": 0.33}, "lowest_empty": {"eV": 0.87, "share_near_the_defect": 0.36}}}, "over_the_lowest_form_eV": {"r²SCAN": 0.25}}, {"form": "C", "Si_atom_farthest_off_a_site": {"height_A": 0.15, "neighbours_A": {"Si": [2.33, 2.41, 2.41, 2.42]}, "next_atom_beyond_those_A": 3.38, "Voronoi_volume_A3": 20.6, "from_the_nearest_Si_site_A": 2.09}, "host_atoms_well_off_their_sites": 1, "levels": {"r²SCAN": {"highest_filled": {"eV": 0.09, "share_near_the_defect": 0.31}, "lowest_empty": {"eV": 0.76, "share_near_the_defect": 0.32}}}, "over_the_lowest_form_eV": {"r²SCAN": 0.43}}, {"form": "D", "Si_atom_farthest_off_a_site": {"height_A": 0.09, "neighbours_A": {"Si": [2.24, 2.32, 2.41]}, "next_atom_beyond_those_A": 2.86, "Voronoi_volume_A3": 20.7, "from_the_nearest_Si_site_A": 1.6}, "host_atoms_well_off_their_sites": 2, "levels": {"r²SCAN": {"highest_filled": {"eV": 0.04, "share_near_the_defect": 0.41}, "lowest_empty": {"eV": 0.79, "share_near_the_defect": 0.32}}}, "over_the_lowest_form_eV": {"r²SCAN": 0.78}}, {"form": "E", "Si_atom_farthest_off_a_site": {"height_A": 1.05, "neighbours_A": {"Si": [2.22, 2.33, 2.56, 2.6, 2.73]}, "next_atom_beyond_those_A": 3.19, "Voronoi_volume_A3": 20.2, "from_the_nearest_Si_site_A": 1.74}, "host_atoms_well_off_their_sites": 1, "levels": {"r²SCAN": {"highest_filled": {"eV": -0.07, "share_near_the_defect": 0.38}, "lowest_empty": {"eV": 0.93, "share_near_the_defect": 0.27}}}, "over_the_lowest_form_eV": {"r²SCAN": 0.9}}, {"form": "F", "Si_atom_farthest_off_a_site": {"height_A": 0.96, "neighbours_A": {"Si": [2.28, 2.3]}, "next_atom_beyond_those_A": 2.73, "Voronoi_volume_A3": 22.2, "from_the_nearest_Si_site_A": 1.83}, "host_atoms_well_off_their_sites": 1, "levels": {"r²SCAN": {"highest_filled": {"eV": -0.09, "share_near_the_defect": 0.37}, "lowest_empty": {"eV": 0.7, "share_near_the_defect": 0.43}}}, "over_the_lowest_form_eV": {"r²SCAN": 0.91}}, {"form": "G", "Si_atom_farthest_off_a_site": {"height_A": 1.64, "neighbours_A": {"Si": [2.29, 2.39, 2.57, 2.59, 2.75]}, "next_atom_beyond_those_A": 3.0, "Voronoi_volume_A3": 18.2, "from_the_nearest_Si_site_A": 1.76}, "host_atoms_well_off_their_sites": 2, "levels": {"r²SCAN": {"highest_filled": {"eV": 0.09, "share_near_the_defect": 0.45}, "lowest_empty": {"eV": 0.87, "share_near_the_defect": 0.33}}}, "over_the_lowest_form_eV": {"r²SCAN": 0.93}}, {"form": "H", "Si_atom_farthest_off_a_site": {"height_A": 0.03, "neighbours_A": {"Si": [2.49, 2.51, 2.58, 2.58, 2.58, 2.59, 2.78]}, "next_atom_beyond_those_A": 3.31, "Voronoi_volume_A3": 18.6, "from_the_nearest_Si_site_A": 2.42}, "host_atoms_well_off_their_sites": 1, "levels": {"r²SCAN": {"highest_filled": {"eV": 0.27, "share_near_the_defect": 0.45}, "lowest_empty": {"eV": 0.98, "share_near_the_defect": 0.16}}}, "over_the_lowest_form_eV": {"r²SCAN": 1.2}}, {"form": "I", "Si_atom_farthest_off_a_site": {"height_A": 0.06, "neighbours_A": {"Si": [2.29, 2.32]}, "next_atom_beyond_those_A": 2.66, "Voronoi_volume_A3": 18.3, "from_the_nearest_Si_site_A": 2.17}, "host_atoms_well_off_their_sites": 1, "levels": {"r²SCAN": {"highest_filled": {"eV": 0.21, "share_near_the_defect": 0.43}, "lowest_empty": {"eV": 0.82, "share_near_the_defect": 0.35}}}, "over_the_lowest_form_eV": {"r²SCAN": 1.25}}, {"form": "J", "Si_atom_farthest_off_a_site": {"height_A": 0.46, "neighbours_A": {"Si": [2.27, 2.35, 2.55]}, "next_atom_beyond_those_A": 3.06, "Voronoi_volume_A3": 21.6, "from_the_nearest_Si_site_A": 1.87}, "host_atoms_well_off_their_sites": 1, "levels": {"r²SCAN": {"highest_filled": {"eV": 0.09, "share_near_the_defect": 0.46}, "lowest_empty": {"eV": 0.81, "share_near_the_defect": 0.35}}}, "over_the_lowest_form_eV": {"r²SCAN": 1.41}}], "formation_energy_eV": {"r²SCAN": 1.71, "HSE06": 1.76, "DD-PBE0": 1.6, "PBEsol": 1.4}, "main_hops": [{"hop": 1, "between_forms": ["D", "A"], "atoms_that_move_A": [["Si", 1.38], ["Si", 0.88]], "Si_at_the_top": {"height_A": 0.07, "neighbours_A": {"Si": [2.37, 2.45, 2.6, 2.62, 2.66]}, "next_atom_beyond_those_A": 3.32, "Voronoi_volume_A3": 20.4}, "levels": {"r²SCAN": {"highest_filled": {"eV": 0.16, "share_near_the_defect": 0.52}, "lowest_empty": {"eV": 0.57, "share_near_the_defect": 0.45}}}, "top_over_its_two_ends_eV": {"r²SCAN": [0.25, 1.03]}, "top_over_the_lowest_form_eV": {"r²SCAN": 1.03}}, {"hop": 2, "between_forms": ["D", "G"], "atoms_that_move_A": [["Si", 1.14]], "Si_at_the_top": {"height_A": 1.37, "neighbours_A": {"Si": [2.29, 2.29, 2.38, 2.4]}, "next_atom_beyond_those_A": 2.9, "Voronoi_volume_A3": 18.7}, "levels": {"r²SCAN": {"highest_filled": {"eV": 0.25, "share_near_the_defect": 0.53}, "lowest_empty": {"eV": 0.64, "share_near_the_defect": 0.45}}}, "top_over_its_two_ends_eV": {"r²SCAN": [0.34, 0.19]}, "top_over_the_lowest_form_eV": {"r²SCAN": 1.12}}, {"hop": 3, "between_forms": ["I", "B"], "atoms_that_move_A": [["Si", 1.44]], "Si_at_the_top": {"height_A": 0.13, "neighbours_A": {"Si": [2.43, 2.45, 2.56, 2.69, 2.78, 2.96, 2.97]}, "next_atom_beyond_those_A": 3.12, "Voronoi_volume_A3": 18.7}, "levels": {"r²SCAN": {"highest_filled": {"eV": 0.46, "share_near_the_defect": 0.47}, "lowest_empty": {"eV": 0.74, "share_near_the_defect": 0.43}}}, "top_over_its_two_ends_eV": {"r²SCAN": [0.15, 1.15]}, "top_over_the_lowest_form_eV": {"r²SCAN": 1.4}}, {"hop": 4, "between_forms": ["I", "G"], "atoms_that_move_A": [["Si", 2.14], ["Si", 1.96], ["Si", 1.14]], "Si_at_the_top": {"height_A": 1.68, "neighbours_A": {"Si": [2.37, 2.4, 2.48, 2.69, 2.8, 2.88]}, "next_atom_beyond_those_A": 3.11, "Voronoi_volume_A3": 18.8}, "levels": {"r²SCAN": {"highest_filled": {"eV": 0.37, "share_near_the_defect": 0.65}, "lowest_empty": {"eV": 0.79, "share_near_the_defect": 0.53}}, "HSE06": {"highest_filled": {"eV": 0.46, "share_near_the_defect": 0.68}, "lowest_empty": {"eV": 1.18, "share_near_the_defect": 0.51}}}, "top_over_its_two_ends_eV": {"r²SCAN": [0.23, 0.56]}, "top_over_the_lowest_form_eV": {"r²SCAN": 1.48}}, {"hop": 5, "between_forms": ["A", "J"], "atoms_that_move_A": [["Si", 2.85], ["Si", 1.87]], "Si_at_the_top": {"height_A": 0.18, "neighbours_A": {"Si": [2.35, 2.44, 2.45, 2.48, 2.55]}, "next_atom_beyond_those_A": 3.53, "Voronoi_volume_A3": 20.1}, "levels": {"r²SCAN": {"highest_filled": {"eV": 0.36, "share_near_the_defect": 0.58}, "lowest_empty": {"eV": 0.79, "share_near_the_defect": 0.47}}, "HSE06": {"highest_filled": {"eV": 0.48, "share_near_the_defect": 0.6}, "lowest_empty": {"eV": 1.16, "share_near_the_defect": 0.46}}}, "top_over_its_two_ends_eV": {"r²SCAN": [1.58, 0.17]}, "top_over_the_lowest_form_eV": {"r²SCAN": 1.58}}], "lowest_route_along_[-111]": {"hops_in_a_repeat": 5, "repeat_A": {"[-111]": 9.43, "[1-45]": 0.0}, "highest_hop": 4, "migration_barrier_eV": {"r²SCAN": 1.48, "HSE06": 1.39, "DD-PBE0": 1.26, "PBEsol": 0.93}}, "lowest_route_along_[1-45]": {"hops_in_a_repeat": 2, "repeat_A": {"[-111]": 3.14, "[1-45]": 5.88}, "highest_hop": 5, "migration_barrier_eV": {"r²SCAN": 1.58, "HSE06": 1.58, "DD-PBE0": 1.4, "PBEsol": 1.02}}}], "result": {"in the perfect crystal": {"carried_in_r²SCAN_by": "the Si vacancy", "activation_energy_eV": {"r²SCAN": 4.35, "HSE06": 4.5, "DD-PBE0": 4.12, "PBEsol": 3.58}}, "along [-111]": {"carried_in_r²SCAN_by": "the Si interstitial", "activation_energy_eV": {"r²SCAN": 3.2, "HSE06": 3.15, "DD-PBE0": 2.86, "PBEsol": 2.33}}, "along [1-45]": {"carried_in_r²SCAN_by": "the Si interstitial", "activation_energy_eV": {"r²SCAN": 3.29, "HSE06": 3.33, "DD-PBE0": 3.01, "PBEsol": 2.43}}, "easiest_direction_less_the_perfect_crystal_eV": {"r²SCAN": -1.15, "HSE06": -1.35, "DD-PBE0": -1.26}, "log10_rates": {"about": "The common logarithm of (kT/h) exp(−E/kT), per second, with that activation energy as E. The prefactor is assumed, and entropies and correlation are left out, so it may be off by a few powers of ten.", "at_400_C": {"easiest direction": {"r²SCAN": -10.8, "HSE06": -10.4, "DD-PBE0": -8.3, "PBEsol": -4.3, "spread": 6.5}, "perfect crystal": {"r²SCAN": -19.4, "HSE06": -20.5, "DD-PBE0": -17.7, "PBEsol": -13.7, "spread": 6.8}}, "at_1000_C": {"easiest direction": {"r²SCAN": 0.8, "HSE06": 1.0, "DD-PBE0": 2.1, "PBEsol": 4.2, "spread": 3.4}, "perfect crystal": {"r²SCAN": -3.8, "HSE06": -4.4, "DD-PBE0": -2.9, "PBEsol": -0.7, "spread": 3.7}}}}, "structures": {"of": "the Si interstitial, at the boundary, relaxed in r²SCAN", "cell_A": [[12.5729, -5.8805, 0.0], [3.1432, 11.7609, 0.0], [0.0, 0.0, 30.6674]], "boundary_at_z_A": 15.33, "symbols": "Si Si Si Si Si Si Si Si Si Si Si Si Si Si Si Si Si Si Si Si Si Si Si Si Si Si Si Si Si Si Si Si Si Si Si Si Si Si Si Si Si Si Si Si Si Si Si Si Si Si Si Si Si Si Si Si Si Si Si Si Si Si Si Si Si Si Si Si Si Si Si Si Si Si Si Si Si Si Si Si Si Si Si Si Si Si Si Si Si Si Si Si Si Si Si Si Si Si Si Si Si Si Si Si Si Si Si Si Si Si Si Si Si Si Si Si Si Si Si Si Si Si Si Si Si Si Si Si Si Si Si Si Si Si Si Si Si Si Si Si Si Si Si Si Si Si Si Si Si Si Si Si Si Si Si Si Si Si Si Si Si Si Si Si Si Si Si Si Si Si Si Si Si Si Si Si Si Si Si Si Si Si Si Si Si Si Si Si Si Si Si Si Si Si Si Si Si Si Si Si Si Si Si Si Si Si Si Si Si Si Si Si Si Si Si Si Si Si Si Si Si Si Si Si Si Si Si Si Si Si Si Si Si Si Si Si Si Si Si Si Si Si Si Si Si Si Si Si Si Si Si Si Si", "lowest_form_A": [[3.54, 4.11, 0.16], [2.74, 6.13, 0.96], [0.42, 6.31, 1.09], [0.44, 2.55, 1.24], [-0.37, 8.4, 1.69], [2.58, 3.0, 29.02], [0.3, 2.9, 29.39], [0.38, 6.83, 29.52], [2.65, 7.54, 29.79], [2.7, 9.84, 30.5], [12.96, 4.11, 0.16], [12.17, 6.13, 0.96], [9.85, 6.31, 1.09], [9.87, 2.55, 1.24], [9.06, 8.4, 1.69], [12.01, 3.0, 29.02], [9.72, 2.9, 29.39], [9.81, 6.83, 29.52], [12.08, 7.54, 29.79], [12.13, 9.84, 30.5], [9.82, 9.99, 0.16], [9.02, 12.01, 0.96], [6.7, 12.19, 1.09], [6.73, 8.43, 1.24], [5.92, 14.28, 1.69], [8.86, 8.88, 29.02], [6.58, 8.78, 29.39], [6.67, 12.71, 29.52], [8.94, 13.42, 29.79], [8.99, 15.72, 30.5], [3.51, 10.38, 2.04], [-0.45, 4.49, 2.2], [-0.31, 0.8, 2.73], [3.65, 6.7, 2.99], [2.76, 8.79, 3.61], [0.42, 8.82, 3.8], [0.42, 4.97, 4.35], [2.79, 5.05, 4.43], [0.44, 1.21, 4.99], [-0.36, 7.06, 5.12], [3.58, 9.22, 5.77], [-0.34, 3.29, 5.79], [2.79, 11.31, 6.5], [3.58, 5.45, 6.59], [2.79, 7.56, 7.26], [0.44, 7.48, 7.29], [0.44, 3.71, 7.98], [2.8, 3.75, 8.02], [-2.7, 5.85, 8.63], [-0.34, 5.8, 8.75], [-0.35, 2.03, 9.41], [3.58, 7.98, 9.43], [3.58, 4.19, 10.2], [2.79, 10.05, 10.23], [2.84, 6.34, 10.91], [0.48, 6.22, 10.93], [-0.34, 8.31, 11.58], [0.44, 2.44, 11.58], [-0.4, 4.51, 12.32], [3.59, 10.47, 12.47], [3.64, 6.8, 13.1], [-0.31, 0.83, 13.14], [0.59, 8.74, 13.68], [2.88, 8.85, 14.05], [2.67, 4.99, 14.14], [0.29, 4.21, 14.53], [0.4, 1.9, 15.18], [-0.36, 7.64, 15.5], [0.44, 5.63, 16.35], [2.76, 5.46, 16.39], [2.72, 9.22, 16.57], [3.52, 3.36, 17.02], [-0.36, 1.38, 17.41], [3.6, 7.26, 17.54], [3.47, 10.96, 18.08], [-0.49, 5.08, 18.39], [0.39, 2.98, 18.98], [2.74, 2.95, 19.15], [2.75, 6.79, 19.71], [0.39, 6.74, 19.8], [2.72, 10.55, 20.35], [3.52, 4.69, 20.5], [-0.42, 2.54, 21.14], [3.5, 8.47, 21.16], [0.37, 0.45, 21.87], [-0.41, 6.32, 21.96], [0.37, 4.2, 22.62], [2.73, 4.25, 22.67], [2.72, 8.04, 23.35], [0.37, 8.01, 23.39], [5.86, 5.93, 24.07], [3.5, 5.95, 24.1], [3.51, 9.72, 24.78], [-0.42, 3.77, 24.79], [-0.42, 7.57, 25.56], [0.38, 1.7, 25.6], [0.35, 5.42, 26.25], [2.71, 5.53, 26.28], [3.51, 3.43, 26.93], [2.74, 9.31, 26.95], [3.56, 7.23, 27.69], [-0.4, 1.27, 27.82], [-0.44, 4.96, 28.43], [3.48, 10.91, 28.52], [12.94, 10.38, 2.03], [8.98, 4.5, 2.21], [9.11, 0.8, 2.71], [13.08, 6.7, 2.98], [12.19, 8.79, 3.6], [9.85, 8.82, 3.81], [9.85, 4.99, 4.36], [12.22, 5.04, 4.43], [9.87, 1.22, 4.96], [9.06, 7.08, 5.15], [13.01, 9.22, 5.76], [9.08, 3.29, 5.79], [12.22, 11.32, 6.45], [13.01, 5.44, 6.58], [12.22, 7.56, 7.22], [9.86, 7.51, 7.31], [9.87, 3.71, 7.97], [12.22, 3.71, 7.96], [6.72, 5.82, 8.71], [9.07, 5.8, 8.73], [9.08, 2.03, 9.42], [13.01, 7.97, 9.38], [13.02, 4.11, 10.12], [12.19, 10.08, 10.07], [12.23, 6.22, 10.73], [9.87, 6.2, 10.91], [9.07, 8.32, 11.56], [9.86, 2.42, 11.6], [9.04, 4.5, 12.35], [12.99, 10.5, 12.24], [13.07, 6.62, 12.84], [9.1, 0.8, 13.15], [9.99, 8.73, 13.66], [12.28, 8.68, 13.53], [12.21, 4.92, 14.16], [9.94, 4.18, 14.46], [9.9, 1.85, 15.18], [9.09, 7.64, 15.5], [9.86, 5.61, 16.29], [12.18, 5.51, 16.4], [12.09, 9.39, 17.04], [12.95, 3.39, 17.01], [9.08, 1.39, 17.43], [13.03, 7.28, 17.62], [12.9, 11.08, 18.4], [8.94, 5.08, 18.34], [9.82, 3.0, 18.98], [12.18, 2.96, 19.14], [12.15, 6.77, 19.77], [9.78, 6.73, 19.8], [12.13, 10.6, 20.55], [12.95, 4.68, 20.52], [9.01, 2.55, 21.15], [12.93, 8.47, 21.19], [9.8, 0.5, 21.98], [9.01, 6.31, 21.96], [9.8, 4.21, 22.63], [12.16, 4.24, 22.69], [12.15, 8.04, 23.36], [9.79, 8.01, 23.38], [15.3, 5.93, 24.08], [12.94, 5.95, 24.11], [12.94, 9.72, 24.79], [9.01, 3.77, 24.8], [9.01, 7.57, 25.55], [9.81, 1.71, 25.64], [9.78, 5.43, 26.25], [12.13, 5.52, 26.28], [12.94, 3.43, 26.93], [12.17, 9.31, 26.96], [12.99, 7.22, 27.69], [9.02, 1.27, 27.84], [8.98, 4.96, 28.42], [12.91, 10.91, 28.52], [9.79, 16.26, 2.04], [5.84, 10.38, 2.21], [5.97, 6.68, 2.73], [9.93, 12.58, 2.98], [9.05, 14.67, 3.61], [6.7, 14.7, 3.81], [6.7, 10.87, 4.36], [9.07, 10.93, 4.43], [6.73, 7.09, 4.99], [5.92, 12.96, 5.15], [9.87, 15.1, 5.78], [5.94, 9.18, 5.79], [9.08, 17.19, 6.5], [9.86, 11.34, 6.59], [9.08, 13.45, 7.27], [6.72, 13.39, 7.32], [6.72, 9.6, 7.97], [9.07, 9.63, 8.0], [3.58, 11.7, 8.71], [5.94, 11.69, 8.75], [5.93, 7.91, 9.41], [9.87, 13.87, 9.44], [9.85, 10.06, 10.17], [9.07, 15.94, 10.25], [9.1, 12.2, 10.89], [6.75, 12.11, 10.92], [5.95, 14.21, 11.58], [6.72, 8.32, 11.57], [5.91, 10.4, 12.33], [9.85, 16.36, 12.48], [9.88, 12.68, 13.08], [6.0, 6.74, 13.17], [6.81, 14.69, 13.69], [9.11, 14.73, 14.05], [9.09, 10.8, 14.18], [6.82, 10.1, 14.45], [6.78, 7.8, 15.17], [5.88, 13.55, 15.49], [6.69, 11.52, 16.27], [9.02, 11.35, 16.42], [9.0, 15.09, 16.57], [9.74, 9.25, 17.07], [5.94, 7.26, 17.38], [9.89, 13.15, 17.56], [9.75, 16.84, 18.07], [5.8, 10.95, 18.32], [6.65, 8.86, 18.98], [8.99, 8.84, 19.2], [9.02, 12.66, 19.72], [6.65, 12.6, 19.78], [9.01, 16.43, 20.34], [9.79, 10.58, 20.54], [5.85, 8.43, 21.15], [9.79, 14.35, 21.15], [6.65, 6.33, 21.86], [5.87, 12.19, 21.94], [6.65, 10.08, 22.63], [9.0, 10.14, 22.7], [9.01, 13.92, 23.34], [6.65, 13.89, 23.37], [12.15, 11.84, 24.15], [9.79, 11.84, 24.12], [9.8, 15.6, 24.78], [5.86, 9.65, 24.8], [5.87, 13.45, 25.54], [6.66, 7.58, 25.6], [6.63, 11.31, 26.25], [8.98, 11.41, 26.28], [9.8, 9.31, 26.93], [9.02, 15.19, 26.95], [9.84, 13.11, 27.69], [5.88, 7.15, 27.82], [5.84, 10.84, 28.42], [9.77, 16.79, 28.52], [-2.16, 3.54, 15.28]], "top_of_the_easiest_route_A": [[3.54, 4.11, 0.16], [2.74, 6.13, 0.96], [0.42, 6.31, 1.09], [0.44, 2.55, 1.24], [-0.37, 8.4, 1.69], [2.58, 3.0, 29.02], [0.3, 2.9, 29.39], [0.38, 6.83, 29.52], [2.65, 7.54, 29.79], [2.7, 9.84, 30.5], [12.96, 4.11, 0.16], [12.17, 6.13, 0.96], [9.85, 6.31, 1.09], [9.87, 2.55, 1.24], [9.06, 8.4, 1.69], [12.01, 3.0, 29.02], [9.72, 2.9, 29.39], [9.81, 6.83, 29.52], [12.08, 7.54, 29.79], [12.13, 9.84, 30.5], [9.82, 9.99, 0.16], [9.02, 12.01, 0.96], [6.7, 12.19, 1.09], [6.73, 8.43, 1.24], [5.92, 14.28, 1.69], [8.86, 8.88, 29.02], [6.58, 8.78, 29.39], [6.67, 12.71, 29.52], [8.94, 13.42, 29.79], [8.99, 15.72, 30.5], [3.51, 10.39, 2.04], [-0.45, 4.5, 2.21], [-0.32, 0.81, 2.74], [3.64, 6.71, 2.99], [2.76, 8.8, 3.63], [0.41, 8.83, 3.81], [0.42, 5.0, 4.38], [2.79, 5.06, 4.44], [0.44, 1.23, 5.0], [-0.36, 7.09, 5.16], [3.58, 9.24, 5.8], [-0.35, 3.31, 5.81], [2.79, 11.33, 6.52], [3.57, 5.48, 6.6], [2.8, 7.58, 7.29], [0.44, 7.53, 7.33], [0.43, 3.74, 8.0], [2.79, 3.79, 8.03], [-2.69, 5.86, 8.71], [-0.33, 5.84, 8.77], [-0.37, 2.06, 9.44], [3.58, 7.99, 9.48], [3.58, 4.24, 10.2], [2.78, 10.06, 10.24], [2.8, 6.34, 10.99], [0.44, 6.21, 10.98], [-0.35, 8.33, 11.58], [0.39, 2.46, 11.63], [-0.47, 4.52, 12.4], [3.56, 10.46, 12.46], [3.8, 6.88, 13.08], [-0.35, 0.8, 13.16], [0.59, 8.73, 13.68], [2.88, 8.85, 14.08], [2.09, 4.89, 13.66], [0.13, 3.95, 14.6], [0.35, 1.72, 15.24], [-0.43, 7.64, 15.46], [0.33, 5.58, 16.21], [4.24, 5.2, 14.67], [2.69, 9.19, 16.58], [3.46, 3.35, 17.03], [-0.41, 1.27, 17.45], [3.54, 7.21, 17.53], [3.46, 10.88, 18.12], [-0.48, 5.04, 18.31], [0.36, 2.93, 18.95], [2.7, 2.91, 19.16], [2.72, 6.74, 19.71], [0.35, 6.68, 19.78], [2.7, 10.5, 20.37], [3.5, 4.65, 20.5], [-0.44, 2.51, 21.12], [3.5, 8.42, 21.15], [0.36, 0.42, 21.86], [-0.44, 6.27, 21.94], [0.36, 4.16, 22.61], [2.71, 4.22, 22.67], [2.71, 8.0, 23.33], [0.35, 7.98, 23.36], [5.86, 5.91, 24.06], [3.49, 5.92, 24.1], [3.5, 9.69, 24.76], [-0.43, 3.74, 24.78], [-0.42, 7.55, 25.54], [0.37, 1.67, 25.59], [0.34, 5.41, 26.24], [2.7, 5.51, 26.27], [3.5, 3.41, 26.92], [2.73, 9.3, 26.94], [3.55, 7.22, 27.68], [-0.41, 1.27, 27.82], [-0.45, 4.96, 28.42], [3.48, 10.9, 28.51], [12.94, 10.39, 2.04], [8.98, 4.5, 2.21], [9.12, 0.8, 2.73], [13.08, 6.7, 2.99], [12.19, 8.8, 3.62], [9.84, 8.84, 3.81], [9.85, 5.0, 4.37], [12.22, 5.06, 4.44], [9.87, 1.23, 5.0], [9.06, 7.09, 5.15], [13.01, 9.24, 5.79], [9.08, 3.31, 5.8], [12.22, 11.33, 6.51], [13.0, 5.47, 6.6], [12.21, 7.59, 7.27], [9.86, 7.54, 7.32], [9.87, 3.74, 7.99], [12.22, 3.77, 8.02], [6.73, 5.86, 8.72], [9.09, 5.83, 8.74], [9.07, 2.06, 9.42], [12.99, 8.01, 9.44], [13.01, 4.19, 10.2], [12.21, 10.1, 10.22], [12.24, 6.34, 10.9], [9.88, 6.25, 10.92], [9.16, 8.39, 11.54], [9.85, 2.46, 11.6], [9.03, 4.54, 12.34], [12.93, 10.49, 12.46], [13.01, 6.79, 13.08], [9.06, 0.87, 13.16], [10.0, 8.77, 13.68], [12.28, 8.85, 14.06], [12.21, 4.91, 14.18], [9.93, 4.22, 14.45], [9.84, 1.92, 15.16], [9.05, 7.66, 15.49], [9.82, 5.62, 16.27], [12.14, 5.42, 16.42], [12.15, 9.2, 16.57], [12.92, 3.32, 17.01], [9.06, 1.36, 17.37], [12.99, 7.22, 17.56], [12.91, 10.94, 18.06], [8.91, 5.04, 18.31], [9.8, 2.95, 18.95], [12.15, 2.91, 19.14], [12.13, 6.74, 19.72], [9.76, 6.68, 19.77], [12.14, 10.52, 20.32], [12.93, 4.65, 20.49], [8.99, 2.52, 21.12], [12.91, 8.44, 21.14], [9.78, 0.42, 21.84], [8.99, 6.28, 21.94], [9.79, 4.17, 22.61], [12.14, 4.22, 22.66], [12.14, 8.02, 23.33], [9.78, 7.98, 23.36], [15.29, 5.91, 24.07], [12.92, 5.93, 24.09], [12.93, 9.7, 24.77], [9.01, 3.75, 24.78], [9.01, 7.55, 25.54], [9.8, 1.68, 25.59], [9.77, 5.41, 26.24], [12.13, 5.52, 26.27], [12.93, 3.41, 26.92], [12.16, 9.3, 26.94], [12.98, 7.22, 27.68], [9.02, 1.27, 27.82], [8.98, 4.96, 28.42], [12.91, 10.9, 28.51], [9.79, 16.27, 2.04], [5.84, 10.38, 2.21], [5.97, 6.69, 2.74], [9.93, 12.59, 2.99], [9.05, 14.68, 3.62], [6.7, 14.72, 3.81], [6.7, 10.89, 4.37], [9.07, 10.94, 4.44], [6.72, 7.12, 5.0], [5.92, 12.98, 5.16], [9.86, 15.12, 5.78], [5.94, 9.21, 5.8], [9.07, 17.22, 6.51], [9.86, 11.36, 6.59], [9.07, 13.47, 7.27], [6.71, 13.42, 7.33], [6.72, 9.65, 7.98], [9.07, 9.66, 8.0], [3.57, 11.73, 8.74], [5.93, 11.73, 8.77], [5.94, 7.96, 9.41], [9.86, 13.9, 9.44], [9.88, 10.12, 10.16], [9.07, 15.98, 10.24], [9.08, 12.24, 10.88], [6.72, 12.18, 10.96], [5.9, 14.31, 11.59], [6.82, 8.44, 11.52], [5.9, 10.45, 12.34], [9.85, 16.42, 12.47], [9.85, 12.71, 13.06], [6.13, 6.87, 13.07], [6.75, 14.69, 13.74], [9.09, 14.78, 14.06], [9.06, 10.83, 14.18], [6.8, 10.12, 14.45], [6.76, 7.82, 15.15], [5.82, 13.53, 15.52], [6.7, 11.52, 16.28], [9.02, 11.33, 16.42], [8.95, 15.08, 16.56], [9.81, 9.23, 17.02], [5.88, 7.22, 17.33], [9.87, 13.13, 17.56], [9.72, 16.82, 18.05], [5.78, 10.92, 18.32], [6.65, 8.81, 18.92], [9.0, 8.79, 19.13], [9.01, 12.63, 19.71], [6.64, 12.56, 19.77], [8.98, 16.4, 20.32], [9.79, 10.53, 20.48], [5.86, 8.39, 21.11], [9.78, 14.32, 21.14], [6.64, 6.3, 21.85], [5.86, 12.16, 21.93], [6.65, 10.05, 22.6], [9.01, 10.1, 22.66], [9.0, 13.9, 23.32], [6.64, 13.86, 23.36], [12.14, 11.79, 24.06], [9.78, 11.81, 24.09], [9.79, 15.58, 24.77], [5.86, 9.63, 24.78], [5.86, 13.43, 25.54], [6.66, 7.56, 25.58], [6.63, 11.29, 26.24], [8.99, 11.4, 26.26], [9.79, 9.29, 26.92], [9.02, 15.18, 26.94], [9.84, 13.1, 27.68], [5.88, 7.15, 27.82], [5.84, 10.84, 28.42], [9.77, 16.78, 28.51], [2.64, 5.42, 16.35]]}, "notes_on_the_results": {"doubts": ["For the Si vacancy, in the perfect crystal: the final single point at its highest point in any direction is magnetic, which lowers it by 0.08 eV in r²SCAN, and it wasn't relaxed in that state."]}, "run_times": ["search for forms and paths on the learned potential PET-MAD, 3 runs (217 to 253 atoms): 4 to 8,923 s each on 16 vCPUs (AMD EPYC, Intel Xeon).", "r²SCAN relaxations of forms, paths and saddles in the DFT code, 102 runs (215 to 253 atoms): 52 to 12,472 s each on 8 vCPUs (AMD EPYC, AMD EPYC 9755, Intel Xeon, Intel Xeon 6975P-C).", "search for forms and paths on the learned potential PET-MAD, 52 runs (215 to 253 atoms): 4 to 3,586 s each on 8 vCPUs (AMD EPYC, Intel Xeon).", "r²SCAN single point, with a search for lower electronic states, in the DFT code, 33 runs (215 to 253 atoms): 214 to 3,969 s each on 8 vCPUs (AMD EPYC, AMD EPYC 9755, Intel Xeon).", "HSE06 stresses of the perfect crystal, for its lattice, in the DFT code (2 atoms): 7 s on 16 vCPUs (AMD EPYC).", "HSE06 single point, with a search for lower electronic states, in the DFT code, 9 runs (216 to 253 atoms): 23 to 39 s each on one H100.", "r²SCAN electronic permittivity of the perfect crystal (2 atoms): 3 s on 16 vCPUs (AMD EPYC).", "DD-PBE0 stresses of the perfect crystal, for its lattice, in the DFT code (2 atoms): 12 s on 16 vCPUs (AMD EPYC).", "DD-PBE0 single point, with a search for lower electronic states, in the DFT code, 9 runs (217 to 253 atoms): 25 to 43 s each on one H100.", "PBEsol stresses of the perfect crystal, for its lattice, in the DFT code (2 atoms): 3 s on 16 vCPUs (AMD EPYC).", "PBEsol single point, with a search for lower electronic states, in the DFT code, 12 runs (215 to 253 atoms): 145 to 793 s each on 8 vCPUs (AMD EPYC, AMD EPYC 9755, Intel Xeon).", "r²SCAN single point, with a search for lower electronic states, in the DFT code, in which at least one calculation stopped for want of memory: 1,234 s on 8 vCPUs (Intel Xeon).", "r²SCAN single point, with a search for lower electronic states, in the DFT code (253 atoms): 24 s on one H100.", "HSE06 single point, with a search for lower electronic states, in the DFT code, 3 runs (215 to 252 atoms): 22 to 56 s each on one H200.", "r²SCAN band edges of the perfect crystal (2 atoms): 3 s on 16 vCPUs (AMD EPYC).", "HSE06 band edges of the perfect crystal (2 atoms): 5 s on 16 vCPUs (AMD EPYC).", "DD-PBE0 band edges of the perfect crystal (2 atoms): 5 s on 16 vCPUs (AMD EPYC).", "PBEsol band edges of the perfect crystal (2 atoms): 3 s on 16 vCPUs (AMD EPYC).", "DD-PBE0 single point, with a search for lower electronic states, in the DFT code, 3 runs (215 to 216 atoms): 26 to 92 s each on one H200."]}